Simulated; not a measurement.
{"formula": "PbSi7P10", "space_group": "P1", "property": "orbital make-up of the electronic states", "method": {"name": "r²SCAN, with Löwdin's projections of the states", "program": "our DFT code", "known_error": "In our tests on 61 crystals, our DFT code and VASP agreed within 0.05 eV on a centre and 1 point on a share nine times in ten, but another choice of orbitals often changes a share by 10 to 60% of itself, and typically moves a centre by 0.1 eV, or by 0.3 for an early metal's d and 0.7 for a metal's p."}, "notes": ["Our DFT code projects the states on free atoms' orbitals, made orthogonal by Löwdin's method, and our own script averages over energy, so counts and shares are approximate.", "A shell's centre is the mean energy of the middle 80% of its filled states, over all its element's atoms, and its marks are the means around their 10% and 90% points. Its count includes its share of the bonds, so a formally empty shell has one too.", "Energies are from the valence-band top, and states are counted down to −17 eV. A shell may have gaps between its marks, so its centre is a mean and needn't be a level. Weight in a distant band can pull a mark far out, and the centre too.", "The shares of the highest filled and the lowest empty state are means over any states that are degenerate with them. Those within 0.3 eV can differ, since a flatter band nearby can outweigh that state.", "The rest of the states lies in shells that aren't named, such as most elements' outer s, or in no orbital, as between the atoms.", "These states are calculated without spin–orbit coupling, which would split Pb 6p."], "caution": "The crystal's structure or ground state is in some doubt; see the notes after the results.", "structure": {"cell": {"a": 6.238, "b": 8.131, "c": 8.136, "alpha": 107.46, "beta": 105.02, "gamma": 97.63}, "sites": [["Pb", "1a", 0.0066, -0.0009, 0.0017], ["Si", "1a", 0.1321, 0.526, 0.154], ["Si", "1a", 0.2312, 0.3498, 0.5211], ["Si", "1a", 0.4939, 0.7934, 0.5978], ["Si", "1a", 0.5903, 0.6052, 0.9711], ["Si", "1a", 0.6753, 0.4408, 0.3354], ["Si", "1a", 0.7605, 0.2369, 0.6839], ["Si", "1a", 0.935, 0.8809, 0.404], ["P", "1a", 0.0743, 0.1536, 0.6298], ["P", "1a", 0.2512, 0.8077, 0.3442], ["P", "1a", 0.3232, 0.6235, 0.7299], ["P", "1a", 0.4117, 0.406, 0.0688], ["P", "1a", 0.5065, 0.2354, 0.4255], ["P", "1a", 0.6035, 0.0632, 0.8079], ["P", "1a", 0.6901, 0.8857, 0.1539], ["P", "1a", 0.8107, 0.7117, 0.5517], ["P", "1a", 0.8885, 0.5195, 0.8915], ["P", "1a", 0.9724, 0.3314, 0.2594]], "relaxed_in": "r²SCAN", "starting_structure": "a guess, made by putting other elements into another crystal's structure, and relaxing or resizing it with learned potentials"}, "values": {"filled_shells": {"Pb 6s": {"electrons_per_atom": 1.9, "centre_eV": -6.98, "lower_mark_eV": -9.5, "upper_mark_eV": -2.2}, "Pb 6p": {"electrons_per_atom": 1.7, "centre_eV": -2.41, "lower_mark_eV": null, "upper_mark_eV": -0.3}, "Si 3p": {"electrons_per_atom": 2.5, "centre_eV": null, "lower_mark_eV": null, "upper_mark_eV": -1.7}, "P 3p": {"electrons_per_atom": 3.7, "centre_eV": -3.04, "lower_mark_eV": -7.4, "upper_mark_eV": -0.5}}, "shares_within_0.3_eV_of_the_valence_band_top_percent": {"P 3p": 74, "Pb 6p": 7, "Si 3p": 6, "Pb 6s": 2, "the rest": 10}, "shares_within_0.3_eV_of_the_conduction_band_bottom_percent": {"Si 3p": 32, "P 3p": 25, "Pb 6p": 9, "the rest": 34}, "shares_of_the_highest_filled_state_percent": {"P 3p": 77, "Pb 6p": 8, "Si 3p": 4, "Pb 6s": 2, "the rest": 9}, "shares_of_the_lowest_empty_state_percent": {"Si 3p": 37, "P 3p": 23, "Pb 6p": 10, "the rest": 29}}, "ground_state": {"method": "r²SCAN", "program": "our DFT code", "energy_above_hull_meV_per_atom": 0, "magnetic_order": "none"}, "notes_on_the_results": {"notes": ["Part of Si 3p lies far down, among the s bands, which pull its lower mark down to −11.3 eV, and can pull its centre too, which comes out at −5.23 eV, so neither is given as a value.", "Part of Pb 6p lies far down, among the s bands, which pull its lower mark down to −9.1 eV, so that isn't given as a value.", "The remaining notes are on the crystal's structure and ground state.", "Spin–orbit coupling narrows the gap in r²SCAN little, if at all. In our tests on such compounds of Pb, Bi or Po, that gap was typically 20 to 30% narrower than HSE06's, which may itself be too wide."]}, "run_times": {"this_property": ["Our DFT code, r²SCAN single point with density of states (18 atoms, 80 k-points, 640-point k-mesh for the density of states): 67 s on 16 vCPUs (AMD EPYC)."]}}